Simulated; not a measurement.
{"series": "Thermal ALD on Ir(100) with N2H4", "what_changes": "the metal's precursor", "about": "These values are gathered from the members' own records, and the series may have further members that aren't given here. A pair of members is compared in the methods that have both. The methods disagree on it if two put it in opposite orders, each by more than any stated margin, and it's otherwise too close to tell if one is within that margin. Signs are counted likewise. A percentage is null where the mean size is within the margin. Agreement between methods doesn't show that they're right.", "quantities": [{"quantity": "the lowest temperature at which the film grows, limited or not, in K", "methods_and_checks": ["Our own mean-field simulations of thermal ALD on one face of the film, every 25 °C from 50 to 650 °C, with rate constants from plane-wave DFT: rev-vdW-DF2's structures and vibrations, and each functional's single points. Doses are 10 Pa of the precursor for 2 s and 100 Pa of each co-reactant for 10 s. optB88-vdW is close kin to rev-vdW-DF2, and RPBE has no dispersion, which can give a molecule a false barrier to landing. The model has only the film's own surface and buries free carbon only where a quantity says so, so it can miss the decomposition that ends a real window. It assumes that by-products never return, so that an uphill cycle can run, that a dose of Si or B limits itself, and that just one layer of a compound film can react in a cycle, and mixes freely. It also assumes that H and a co-reactant's own species don't crowd the precursor's, though in DFT's layers they do. Many windows rest on that, so a note gives rev-vdW-DF2's value with shared crowding where it differs. Each cycle has its own list of steps, whose choice can change a carbon-bearing precursor's growth hundreds of times, and decide whether there is any. A full layer can jam, since a step's products need their whole size in it, which can give a false lack of growth. Growth can be very sensitive to those sizes: making one residue 7% smaller cut one cycle's a hundredfold, and giving fragments that differ only in H their own sizes, in place of one, moved some onsets by over 200 K, in several functionals alike. Growth counts as the film's where it's near its composition, the precursor doesn't go on depositing with its residues, and no one foreign solid stays favoured, with over one atom a nm² of its foreign elements on the face, through all the doses (in unlimited growth, the precursor's) of the last cycle, or of most of the last ones where they swing. One usually is after some dose, so a real film may be impure. Growth doesn't count as self-limited where a longer dose of the precursor, or of a co-reactant with Al or Zn, was found to raise the deposit steeply, to several layers. All four functionals put every checked deposition from a halide, a carbonyl or RuO4 too far uphill, by about half of its enthalpy's mean size, so a lack of growth, or etching, may be false even where they agree. This model missed our pass mark against published processes (70% of each outcome right, and temperatures within 50 K, better than guessing their median and 75% in order). So did an earlier version, whose cases guided its changes. It ran at its own doses, on flat faces, and is fitted to no case, but wasn't built blind to any. Growth counted, self-limited or not, at any temperature that the paper tried, unless one foreign solid stayed favoured. The figures are rev-vdW-DF2's. Its new cases are too few for a pass. Of 6 processes that grew the metal, it grew it in 3, but all of those are just old cases with one more dose. In 6 that grew an oxide or a nitride, it grew no metal, but nothing else either. For 7 precursors, its temperatures of decomposition were a mean 219 K from the published ones (42% of the absolute temperature; +162 K with its sign), or 120 K (23%; +40 K) if their carbon can become graphite, against 85 K for guessing their median. Many of the published ones are only upper bounds, and one is disputed. On the old cases, which are no test of the changes, it grew the metal in 19 of the 24 that did (RPBE in 4, and rev-vdW-DF2 in 2 if every adsorbate crowds every other), and wrongly in 3 of the 11 that didn't. It was off by 78 K (16%; +58 K) in 18 lowest reported temperatures of growth, against 47 K for guessing, and by 267 K (50%; +255 K) in 8 of decomposition, or 126 K (24%; +37 K) with graphite, against 86 K. Temperatures outside 50 to 650 °C count as those ends, and without graphite 9 of the 15 precursors didn't decompose below 650 °C. Most of the processes that grew the metal burn the ligands of Ru, Rh or Ir, and none confirms the model's growth from a chloride, or of a silicide or an aluminide. The model also missed our pass mark on published processes for Co, Cu, Ni, Pt, W and four nitrides, with no silicide or aluminide among them. They were listed beforehand, but the model was then changed after runs on closely related cycles, and a few weren't calculated. In rev-vdW-DF2 it grew the metal in 13 of 15 that did (7 if every adsorbate crowds every other, and 4 in RPBE), though two of those were only a Cu precursor's own decomposition. The count stayed at 13 until more of nitrogen's steps were added, which made it 14, but that came after these results had been seen, so the gain is no test. It grew the metal in just 2 of 12 more that had been set aside as poorer tests. It grew a conducting nitride in 2 of 10 that did, and only from 450 °C. Of 28 that gave an oxide, another nitride or nothing, it wrongly grew the conductor in 11 (4 with that crowding), and nothing in 14. With O₂ or O₃ as the only co-reactant, all 12 processes of Co, Cu, Ni and W really gave oxides, but it gave the metal in 7. It was off by a mean 122 K (23% of the absolute temperature; +89 K with its sign) in 11 lowest reported temperatures of growth, most of all on the nitrides, against 79 K for guessing their median. In 11 temperatures of decomposition, many only bounds and none on Cu or Ni, it was off by 264 K (51%; +264 K), or 135 K (26%; +84 K) with graphite, against 66 K. Those figures count as 650 °C the 2 that didn't grow below that, and the 7 that didn't decompose (1 with graphite)."], "members": [{"member": "Ir(C2H4)2(acac)", "note": "With shared crowding, 673 K. The cycles already deposit from 573 K in optB88-vdW (solid C), and only the favouring of that solid keeps this from counting. How much of it would form wasn't calculated. At 375 °C rev-vdW-DF2 favours solid C after Ir(C2H4)2(acac), by 1.10 eV an atom. The model keeps such atoms on top, for another dose to remove, so a real film may be less pure, or that solid. As the precursor lands, a ligand already lets go of much of its hold on the metal, so its binding includes that, and its first barriers aren't those of the whole molecule. Whether a search finds such a form is partly chance, and can make similar precursors' binding differ by over 2 eV. The precursor's carbon has no sink in the model's main runs, so any that stays shuts the face, and limits the growth by assumption. A lack of deposition by the precursor alone, or a window's upper end, is therefore no sign that it's stable. In the other limit, if its carbon can also become graphite with no barrier, which may be too easy, the precursor alone first goes on depositing at 175 °C in rev-vdW-DF2. Only bare C atoms and chains become graphite, so any other fragments can jam the face, and delay that by over 100 K. Near or below the simulated amounts of C*, DFT's layers rebuild the face or react, so their saturation is unsure, and a real face may go on reacting.", "r²SCAN+rVV10": 623.0, "RPBE": 573.0}, {"member": "Ir(C2H4)2Cp", "note": "None up to 923 K in RPBE. With shared crowding, 698 K. The cycles already deposit from 573 K in optB88-vdW (solid C), and only the favouring of that solid keeps this from counting. How much of it would form wasn't calculated. At 375 °C rev-vdW-DF2 favours solid C after Ir(C2H4)2Cp, by 1.03 eV an atom. The model keeps such atoms on top, for another dose to remove, so a real film may be less pure, or that solid. The precursor's carbon has no sink in the model's main runs, so any that stays shuts the face, and limits the growth by assumption. A lack of deposition by the precursor alone, or a window's upper end, is therefore no sign that it's stable. In the other limit, if its carbon can also become graphite with no barrier, which may be too easy, the precursor alone first goes on depositing at 250 °C in rev-vdW-DF2. Only bare C atoms and chains become graphite, so any other fragments can jam the face, and delay that by over 100 K. At 300 to 325 °C in optB88-vdW the cycles don't settle, but swing, and their mean is given. Such swings need the model's uniform layer, and may not be real.", "r²SCAN+rVV10": 623.0}, {"member": "Ir(CH2CHCH2)(CO)3", "note": "None up to 923 K in rev-vdW-DF2, r²SCAN+rVV10 and optB88-vdW. The cycles already deposit from 323 K in rev-vdW-DF2 (solid C), 373 K in r²SCAN+rVV10 (solid C), 323 K in optB88-vdW (solid C) and 573 K in RPBE (solid C), and only the favouring of that solid keeps this from counting. How much of it would form wasn't calculated. As the precursor lands, a ligand already lets go of much of its hold on the metal, so its binding includes that, and its first barriers aren't those of the whole molecule. Whether a search finds such a form is partly chance, and can make similar precursors' binding differ by over 2 eV. The precursor's carbon has no sink in the model's main runs, so any that stays shuts the face, and limits the growth by assumption. A lack of deposition by the precursor alone, or a window's upper end, is therefore no sign that it's stable. In the other limit, if its carbon can also become graphite with no barrier, which may be too easy, the precursor alone first goes on depositing at 175 °C in rev-vdW-DF2. Only bare C atoms and chains become graphite, so any other fragments can jam the face, and delay that by over 100 K. "}, {"member": "Ir(CH2CHCH2)3", "note": "With shared crowding, 673 K. The cycles already deposit from 573 K in optB88-vdW (solid C), and only the favouring of that solid keeps this from counting. How much of it would form wasn't calculated. At 375 °C rev-vdW-DF2 favours solid C after Ir(CH2CHCH2)3, by 1.09 eV an atom. The model keeps such atoms on top, for another dose to remove, so a real film may be less pure, or that solid. The precursor's carbon has no sink in the model's main runs, so any that stays shuts the face, and limits the growth by assumption. A lack of deposition by the precursor alone, or a window's upper end, is therefore no sign that it's stable. In the other limit, if its carbon can also become graphite with no barrier, which may be too easy, the precursor alone first goes on depositing at 150 °C in rev-vdW-DF2. Only bare C atoms and chains become graphite, so any other fragments can jam the face, and delay that by over 100 K. Near or below the simulated amounts of C*, DFT's layers rebuild the face or react, so their saturation is unsure, and a real face may go on reacting.", "r²SCAN+rVV10": 648.0, "RPBE": 773.0}, {"member": "Ir(CH2CHCHCH2)Cp", "note": "None up to 923 K in RPBE. With shared crowding, 698 K. At 375 °C rev-vdW-DF2 favours solid C after Ir(CH2CHCHCH2)Cp, by 1.10 eV an atom. The model keeps such atoms on top, for another dose to remove, so a real film may be less pure, or that solid. The precursor's carbon has no sink in the model's main runs, so any that stays shuts the face, and limits the growth by assumption. A lack of deposition by the precursor alone, or a window's upper end, is therefore no sign that it's stable. In the other limit, if its carbon can also become graphite with no barrier, which may be too easy, the precursor alone first goes on depositing at 225 °C in rev-vdW-DF2. Only bare C atoms and chains become graphite, so any other fragments can jam the face, and delay that by over 100 K. At 300 to 325 °C in optB88-vdW the cycles don't settle, but swing, and their mean is given. Such swings need the model's uniform layer, and may not be real.", "r²SCAN+rVV10": 623.0}, {"member": "Ir(EtCp)(chd)", "note": "None up to 923 K in RPBE. With shared crowding, 698 K. The cycles already deposit from 573 K in optB88-vdW (solid C), and only the favouring of that solid keeps this from counting. How much of it would form wasn't calculated. At 375 °C rev-vdW-DF2 favours solid C after Ir(EtCp)(chd), by 0.78 eV an atom. The model keeps such atoms on top, for another dose to remove, so a real film may be less pure, or that solid. The precursor's carbon has no sink in the model's main runs, so any that stays shuts the face, and limits the growth by assumption. A lack of deposition by the precursor alone, or a window's upper end, is therefore no sign that it's stable. In the other limit, if its carbon can also become graphite with no barrier, which may be too easy, the precursor alone first goes on depositing at 300 °C in rev-vdW-DF2. Only bare C atoms and chains become graphite, so any other fragments can jam the face, and delay that by over 100 K. At 325 °C in r²SCAN+rVV10; 300 to 325 °C in optB88-vdW the cycles don't settle, but swing, and their mean is given. Such swings need the model's uniform layer, and may not be real.", "r²SCAN+rVV10": 623.0}, {"member": "Ir(EtCp)(cod)", "note": "None up to 923 K in RPBE. With shared crowding, 698 K. How much of it would form wasn't calculated. At 375 °C rev-vdW-DF2 favours solid C after Ir(EtCp)(cod), by 0.82 eV an atom. The model keeps such atoms on top, for another dose to remove, so a real film may be less pure, or that solid. The precursor's carbon has no sink in the model's main runs, so any that stays shuts the face, and limits the growth by assumption. A lack of deposition by the precursor alone, or a window's upper end, is therefore no sign that it's stable. In the other limit, if its carbon can also become graphite with no barrier, which may be too easy, the precursor alone first goes on depositing at 325 °C in rev-vdW-DF2. Only bare C atoms and chains become graphite, so any other fragments can jam the face, and delay that by over 100 K. At 300 to 325 °C in optB88-vdW the cycles don't settle, but swing, and their mean is given. Such swings need the model's uniform layer, and may not be real.", "rev-vdW-DF2": 623.0, "r²SCAN+rVV10": 648.0, "optB88-vdW": 623.0}, {"member": "Ir(MeCp)(chd)", "note": "With shared crowding, 773 K. How much of it would form wasn't calculated. At 375 °C rev-vdW-DF2 favours solid C after Ir(MeCp)(chd), by 0.95 eV an atom. The model keeps such atoms on top, for another dose to remove, so a real film may be less pure, or that solid. As the precursor lands, a ligand already lets go of much of its hold on the metal, so its binding includes that, and its first barriers aren't those of the whole molecule. Whether a search finds such a form is partly chance, and can make similar precursors' binding differ by over 2 eV. The precursor's carbon has no sink in the model's main runs, so any that stays shuts the face, and limits the growth by assumption. A lack of deposition by the precursor alone, or a window's upper end, is therefore no sign that it's stable. In the other limit, if its carbon can also become graphite with no barrier, which may be too easy, the precursor alone first goes on depositing at 325 °C in rev-vdW-DF2. Only bare C atoms and chains become graphite, so any other fragments can jam the face, and delay that by over 100 K. At 175 and 325 to 350 °C in optB88-vdW; 325 °C in RPBE the cycles don't settle, but swing, and their mean is given. Such swings need the model's uniform layer, and may not be real.", "r²SCAN+rVV10": 623.0, "optB88-vdW": 623.0}, {"member": "Ir(MeCp)(cod)", "note": "None up to 923 K in RPBE. With shared crowding, 698 K. At 375 °C rev-vdW-DF2 favours solid C after Ir(MeCp)(cod), by 0.94 eV an atom. The model keeps such atoms on top, for another dose to remove, so a real film may be less pure, or that solid. The precursor's carbon has no sink in the model's main runs, so any that stays shuts the face, and limits the growth by assumption. A lack of deposition by the precursor alone, or a window's upper end, is therefore no sign that it's stable. In the other limit, if its carbon can also become graphite with no barrier, which may be too easy, the precursor alone first goes on depositing at 325 °C in rev-vdW-DF2. Only bare C atoms and chains become graphite, so any other fragments can jam the face, and delay that by over 100 K. At 325 °C in optB88-vdW the cycles don't settle, but swing, and their mean is given. Such swings need the model's uniform layer, and may not be real.", "r²SCAN+rVV10": 648.0}, {"member": "Ir(acac)(CO)2", "note": "With shared crowding, 673 K. The cycles already deposit from 473 K in r²SCAN+rVV10 (solid C), 573 K in optB88-vdW (solid C) and 573 K in RPBE (solid C), and only the favouring of that solid keeps this from counting. How much of it would form wasn't calculated. At 375 °C rev-vdW-DF2 favours solid C after Ir(acac)(CO)2, by 1.01 eV an atom. The model keeps such atoms on top, for another dose to remove, so a real film may be less pure, or that solid. The precursor's carbon has no sink in the model's main runs, so any that stays shuts the face, and limits the growth by assumption. A lack of deposition by the precursor alone, or a window's upper end, is therefore no sign that it's stable. In the other limit, if its carbon can also become graphite with no barrier, which may be too easy, the precursor alone first goes on depositing at 175 °C in rev-vdW-DF2. Only bare C atoms and chains become graphite, so any other fragments can jam the face, and delay that by over 100 K.", "r²SCAN+rVV10": 623.0}, {"member": "Ir(acac)3", "note": "None up to 923 K in RPBE. With shared crowding, 673 K. The cycles already deposit from 573 K in optB88-vdW (solid C), and only the favouring of that solid keeps this from counting. How much of it would form wasn't calculated. At 375 °C rev-vdW-DF2 favours solid C after Ir(acac)3, by 0.36 eV an atom. The model keeps such atoms on top, for another dose to remove, so a real film may be less pure, or that solid. The precursor's carbon has no sink in the model's main runs, so any that stays shuts the face, and limits the growth by assumption. A lack of deposition by the precursor alone, or a window's upper end, is therefore no sign that it's stable. In the other limit, if its carbon can also become graphite with no barrier, which may be too easy, the precursor alone first goes on depositing at 250 °C in rev-vdW-DF2. Only bare C atoms and chains become graphite, so any other fragments can jam the face, and delay that by over 100 K. Near or below the simulated amounts of C*, DFT's layers rebuild the face or react, so their saturation is unsure, and a real face may go on reacting.", "rev-vdW-DF2": 623.0, "r²SCAN+rVV10": 648.0}, {"member": "Ir(cod)Cp", "note": "None up to 923 K in RPBE. With shared crowding, 698 K. How much of it would form wasn't calculated. At 375 °C rev-vdW-DF2 favours solid C after Ir(cod)Cp, by 0.95 eV an atom. The model keeps such atoms on top, for another dose to remove, so a real film may be less pure, or that solid. The precursor's carbon has no sink in the model's main runs, so any that stays shuts the face, and limits the growth by assumption. A lack of deposition by the precursor alone, or a window's upper end, is therefore no sign that it's stable. In the other limit, if its carbon can also become graphite with no barrier, which may be too easy, the precursor alone first goes on depositing at 300 °C in rev-vdW-DF2. Only bare C atoms and chains become graphite, so any other fragments can jam the face, and delay that by over 100 K. At 300 °C in rev-vdW-DF2; 325 °C in optB88-vdW the cycles don't settle, but swing, and their mean is given. Such swings need the model's uniform layer, and may not be real.", "r²SCAN+rVV10": 648.0, "optB88-vdW": 623.0}, {"member": "Ir(hfac)(CO)2", "note": "With shared crowding, 723 K. The cycles already deposit from 573 K in optB88-vdW (solid C) and 573 K in RPBE (solid C), and only the favouring of that solid keeps this from counting. How much of it would form wasn't calculated. At 375 °C rev-vdW-DF2 favours solid C after Ir(hfac)(CO)2, by 0.72 eV an atom. The model keeps such atoms on top, for another dose to remove, so a real film may be less pure, or that solid. The precursor's carbon has no sink in the model's main runs, so any that stays shuts the face, and limits the growth by assumption. A lack of deposition by the precursor alone, or a window's upper end, is therefore no sign that it's stable. In the other limit, if its carbon can also become graphite with no barrier, which may be too easy, the precursor alone still stops up to 650 °C in rev-vdW-DF2. Other residues, or fragments that don't reach bare C, can still shut the face, so that is no sign of stability either. At 300 °C in optB88-vdW; 300 to 350 °C in RPBE the cycles don't settle, but swing, and their mean is given. Such swings need the model's uniform layer, and may not be real.", "r²SCAN+rVV10": 623.0, "RPBE": 623.0}, {"member": "IrCp(CO)2", "note": "With shared crowding, 773 K. How much of it would form wasn't calculated. At 375 °C rev-vdW-DF2 favours solid C after IrCp(CO)2, by 1.33 eV an atom. The model keeps such atoms on top, for another dose to remove, so a real film may be less pure, or that solid. As the precursor lands, a ligand already lets go of much of its hold on the metal, so its binding includes that, and its first barriers aren't those of the whole molecule. Whether a search finds such a form is partly chance, and can make similar precursors' binding differ by over 2 eV. The precursor's carbon has no sink in the model's main runs, so any that stays shuts the face, and limits the growth by assumption. A lack of deposition by the precursor alone, or a window's upper end, is therefore no sign that it's stable. In the other limit, if its carbon can also become graphite with no barrier, which may be too easy, the precursor alone first goes on depositing at 250 °C in rev-vdW-DF2. Only bare C atoms and chains become graphite, so any other fragments can jam the face, and delay that by over 100 K. ", "r²SCAN+rVV10": 623.0, "optB88-vdW": 623.0, "RPBE": 623.0}, {"member": "IrF6", "note": "None up to 923 K in rev-vdW-DF2, r²SCAN+rVV10, optB88-vdW and RPBE. IrF4 leaves as fast as its vapour pressure in the model allows at 50 °C in r²SCAN+rVV10; 50 °C in optB88-vdW. That rate is an upper bound, and the pressure can be several powers of ten off, so any etching, onset or end of growth there is unsure. Whether the film grows up to 400 °C in rev-vdW-DF2 is reversed if a metal atom can join or leave the film with one halogen, as at a kink."}]}, {"quantity": "the lowest temperature at which the precursor by itself goes on depositing its metal, or a carbide, nitride, oxide or phosphide of it, in K", "methods_and_checks": ["Our own mean-field simulations of thermal ALD on one face of the film, every 25 °C from 50 to 650 °C, with rate constants from plane-wave DFT: rev-vdW-DF2's structures and vibrations, and each functional's single points. Doses are 10 Pa of the precursor for 2 s and 100 Pa of each co-reactant for 10 s. optB88-vdW is close kin to rev-vdW-DF2, and RPBE has no dispersion, which can give a molecule a false barrier to landing. The model has only the film's own surface and buries free carbon only where a quantity says so, so it can miss the decomposition that ends a real window. It assumes that by-products never return, so that an uphill cycle can run, that a dose of Si or B limits itself, and that just one layer of a compound film can react in a cycle, and mixes freely. It also assumes that H and a co-reactant's own species don't crowd the precursor's, though in DFT's layers they do. Many windows rest on that, so a note gives rev-vdW-DF2's value with shared crowding where it differs. Each cycle has its own list of steps, whose choice can change a carbon-bearing precursor's growth hundreds of times, and decide whether there is any. A full layer can jam, since a step's products need their whole size in it, which can give a false lack of growth. Growth can be very sensitive to those sizes: making one residue 7% smaller cut one cycle's a hundredfold, and giving fragments that differ only in H their own sizes, in place of one, moved some onsets by over 200 K, in several functionals alike. Growth counts as the film's where it's near its composition, the precursor doesn't go on depositing with its residues, and no one foreign solid stays favoured, with over one atom a nm² of its foreign elements on the face, through all the doses (in unlimited growth, the precursor's) of the last cycle, or of most of the last ones where they swing. One usually is after some dose, so a real film may be impure. Growth doesn't count as self-limited where a longer dose of the precursor, or of a co-reactant with Al or Zn, was found to raise the deposit steeply, to several layers. All four functionals put every checked deposition from a halide, a carbonyl or RuO4 too far uphill, by about half of its enthalpy's mean size, so a lack of growth, or etching, may be false even where they agree. This model missed our pass mark against published processes (70% of each outcome right, and temperatures within 50 K, better than guessing their median and 75% in order). So did an earlier version, whose cases guided its changes. It ran at its own doses, on flat faces, and is fitted to no case, but wasn't built blind to any. Growth counted, self-limited or not, at any temperature that the paper tried, unless one foreign solid stayed favoured. The figures are rev-vdW-DF2's. Its new cases are too few for a pass. Of 6 processes that grew the metal, it grew it in 3, but all of those are just old cases with one more dose. In 6 that grew an oxide or a nitride, it grew no metal, but nothing else either. For 7 precursors, its temperatures of decomposition were a mean 219 K from the published ones (42% of the absolute temperature; +162 K with its sign), or 120 K (23%; +40 K) if their carbon can become graphite, against 85 K for guessing their median. Many of the published ones are only upper bounds, and one is disputed. On the old cases, which are no test of the changes, it grew the metal in 19 of the 24 that did (RPBE in 4, and rev-vdW-DF2 in 2 if every adsorbate crowds every other), and wrongly in 3 of the 11 that didn't. It was off by 78 K (16%; +58 K) in 18 lowest reported temperatures of growth, against 47 K for guessing, and by 267 K (50%; +255 K) in 8 of decomposition, or 126 K (24%; +37 K) with graphite, against 86 K. Temperatures outside 50 to 650 °C count as those ends, and without graphite 9 of the 15 precursors didn't decompose below 650 °C. Most of the processes that grew the metal burn the ligands of Ru, Rh or Ir, and none confirms the model's growth from a chloride, or of a silicide or an aluminide. The model also missed our pass mark on published processes for Co, Cu, Ni, Pt, W and four nitrides, with no silicide or aluminide among them. They were listed beforehand, but the model was then changed after runs on closely related cycles, and a few weren't calculated. In rev-vdW-DF2 it grew the metal in 13 of 15 that did (7 if every adsorbate crowds every other, and 4 in RPBE), though two of those were only a Cu precursor's own decomposition. The count stayed at 13 until more of nitrogen's steps were added, which made it 14, but that came after these results had been seen, so the gain is no test. It grew the metal in just 2 of 12 more that had been set aside as poorer tests. It grew a conducting nitride in 2 of 10 that did, and only from 450 °C. Of 28 that gave an oxide, another nitride or nothing, it wrongly grew the conductor in 11 (4 with that crowding), and nothing in 14. With O₂ or O₃ as the only co-reactant, all 12 processes of Co, Cu, Ni and W really gave oxides, but it gave the metal in 7. It was off by a mean 122 K (23% of the absolute temperature; +89 K with its sign) in 11 lowest reported temperatures of growth, most of all on the nitrides, against 79 K for guessing their median. In 11 temperatures of decomposition, many only bounds and none on Cu or Ni, it was off by 264 K (51%; +264 K), or 135 K (26%; +84 K) with graphite, against 66 K. Those figures count as 650 °C the 2 that didn't grow below that, and the 7 that didn't decompose (1 with graphite)."], "members": [{"member": "Ir(C2H4)2(acac)", "note": "No temperature can be given in rev-vdW-DF2, r²SCAN+rVV10, optB88-vdW and RPBE. As the precursor lands, a ligand already lets go of much of its hold on the metal, so its binding includes that, and its first barriers aren't those of the whole molecule. Whether a search finds such a form is partly chance, and can make similar precursors' binding differ by over 2 eV. The precursor's carbon has no sink in the model's main runs, so any that stays shuts the face, and limits the growth by assumption. A lack of deposition by the precursor alone, or a window's upper end, is therefore no sign that it's stable. In the other limit, if its carbon can also become graphite with no barrier, which may be too easy, the precursor alone first goes on depositing at 175 °C in rev-vdW-DF2. Only bare C atoms and chains become graphite, so any other fragments can jam the face, and delay that by over 100 K. Near or below the simulated amounts of C*, DFT's layers rebuild the face or react, so their saturation is unsure, and a real face may go on reacting."}, {"member": "Ir(C2H4)2Cp", "note": "No temperature can be given in rev-vdW-DF2, r²SCAN+rVV10, optB88-vdW and RPBE. The precursor's carbon has no sink in the model's main runs, so any that stays shuts the face, and limits the growth by assumption. A lack of deposition by the precursor alone, or a window's upper end, is therefore no sign that it's stable. In the other limit, if its carbon can also become graphite with no barrier, which may be too easy, the precursor alone first goes on depositing at 250 °C in rev-vdW-DF2. Only bare C atoms and chains become graphite, so any other fragments can jam the face, and delay that by over 100 K."}, {"member": "Ir(CH2CHCH2)(CO)3", "note": "No temperature can be given in RPBE. As the precursor lands, a ligand already lets go of much of its hold on the metal, so its binding includes that, and its first barriers aren't those of the whole molecule. Whether a search finds such a form is partly chance, and can make similar precursors' binding differ by over 2 eV. The precursor's carbon has no sink in the model's main runs, so any that stays shuts the face, and limits the growth by assumption. A lack of deposition by the precursor alone, or a window's upper end, is therefore no sign that it's stable. In the other limit, if its carbon can also become graphite with no barrier, which may be too easy, the precursor alone first goes on depositing at 175 °C in rev-vdW-DF2. Only bare C atoms and chains become graphite, so any other fragments can jam the face, and delay that by over 100 K.", "rev-vdW-DF2": 523.0, "r²SCAN+rVV10": 548.0, "optB88-vdW": 473.0}, {"member": "Ir(CH2CHCH2)3", "note": "No temperature can be given in rev-vdW-DF2, r²SCAN+rVV10, optB88-vdW and RPBE. The precursor's carbon has no sink in the model's main runs, so any that stays shuts the face, and limits the growth by assumption. A lack of deposition by the precursor alone, or a window's upper end, is therefore no sign that it's stable. In the other limit, if its carbon can also become graphite with no barrier, which may be too easy, the precursor alone first goes on depositing at 150 °C in rev-vdW-DF2. Only bare C atoms and chains become graphite, so any other fragments can jam the face, and delay that by over 100 K. Near or below the simulated amounts of C*, DFT's layers rebuild the face or react, so their saturation is unsure, and a real face may go on reacting."}, {"member": "Ir(CH2CHCHCH2)Cp", "note": "No temperature can be given in rev-vdW-DF2, r²SCAN+rVV10 and RPBE. With shared crowding, 798 K. The precursor's carbon has no sink in the model's main runs, so any that stays shuts the face, and limits the growth by assumption. A lack of deposition by the precursor alone, or a window's upper end, is therefore no sign that it's stable. In the other limit, if its carbon can also become graphite with no barrier, which may be too easy, the precursor alone first goes on depositing at 225 °C in rev-vdW-DF2. Only bare C atoms and chains become graphite, so any other fragments can jam the face, and delay that by over 100 K.", "optB88-vdW": 698.0}, {"member": "Ir(EtCp)(chd)", "note": "No temperature can be given in rev-vdW-DF2, r²SCAN+rVV10, optB88-vdW and RPBE. The precursor's carbon has no sink in the model's main runs, so any that stays shuts the face, and limits the growth by assumption. A lack of deposition by the precursor alone, or a window's upper end, is therefore no sign that it's stable. In the other limit, if its carbon can also become graphite with no barrier, which may be too easy, the precursor alone first goes on depositing at 300 °C in rev-vdW-DF2. Only bare C atoms and chains become graphite, so any other fragments can jam the face, and delay that by over 100 K."}, {"member": "Ir(EtCp)(cod)", "note": "No temperature can be given in rev-vdW-DF2, r²SCAN+rVV10, optB88-vdW and RPBE. The precursor's carbon has no sink in the model's main runs, so any that stays shuts the face, and limits the growth by assumption. A lack of deposition by the precursor alone, or a window's upper end, is therefore no sign that it's stable. In the other limit, if its carbon can also become graphite with no barrier, which may be too easy, the precursor alone first goes on depositing at 325 °C in rev-vdW-DF2. Only bare C atoms and chains become graphite, so any other fragments can jam the face, and delay that by over 100 K."}, {"member": "Ir(MeCp)(chd)", "note": "No temperature can be given in rev-vdW-DF2, r²SCAN+rVV10 and RPBE. With shared crowding, 898 K. As the precursor lands, a ligand already lets go of much of its hold on the metal, so its binding includes that, and its first barriers aren't those of the whole molecule. Whether a search finds such a form is partly chance, and can make similar precursors' binding differ by over 2 eV. The precursor's carbon has no sink in the model's main runs, so any that stays shuts the face, and limits the growth by assumption. A lack of deposition by the precursor alone, or a window's upper end, is therefore no sign that it's stable. In the other limit, if its carbon can also become graphite with no barrier, which may be too easy, the precursor alone first goes on depositing at 325 °C in rev-vdW-DF2. Only bare C atoms and chains become graphite, so any other fragments can jam the face, and delay that by over 100 K.", "optB88-vdW": 798.0}, {"member": "Ir(MeCp)(cod)", "note": "No temperature can be given in rev-vdW-DF2, r²SCAN+rVV10, optB88-vdW and RPBE. The precursor's carbon has no sink in the model's main runs, so any that stays shuts the face, and limits the growth by assumption. A lack of deposition by the precursor alone, or a window's upper end, is therefore no sign that it's stable. In the other limit, if its carbon can also become graphite with no barrier, which may be too easy, the precursor alone first goes on depositing at 325 °C in rev-vdW-DF2. Only bare C atoms and chains become graphite, so any other fragments can jam the face, and delay that by over 100 K."}, {"member": "Ir(acac)(CO)2", "note": "No temperature can be given in rev-vdW-DF2, r²SCAN+rVV10, optB88-vdW and RPBE. The precursor's carbon has no sink in the model's main runs, so any that stays shuts the face, and limits the growth by assumption. A lack of deposition by the precursor alone, or a window's upper end, is therefore no sign that it's stable. In the other limit, if its carbon can also become graphite with no barrier, which may be too easy, the precursor alone first goes on depositing at 175 °C in rev-vdW-DF2. Only bare C atoms and chains become graphite, so any other fragments can jam the face, and delay that by over 100 K."}, {"member": "Ir(acac)3", "note": "No temperature can be given in rev-vdW-DF2, r²SCAN+rVV10, optB88-vdW and RPBE. The precursor's carbon has no sink in the model's main runs, so any that stays shuts the face, and limits the growth by assumption. A lack of deposition by the precursor alone, or a window's upper end, is therefore no sign that it's stable. In the other limit, if its carbon can also become graphite with no barrier, which may be too easy, the precursor alone first goes on depositing at 250 °C in rev-vdW-DF2. Only bare C atoms and chains become graphite, so any other fragments can jam the face, and delay that by over 100 K. Near or below the simulated amounts of C*, DFT's layers rebuild the face or react, so their saturation is unsure, and a real face may go on reacting."}, {"member": "Ir(cod)Cp", "note": "No temperature can be given in rev-vdW-DF2, r²SCAN+rVV10, optB88-vdW and RPBE. The precursor's carbon has no sink in the model's main runs, so any that stays shuts the face, and limits the growth by assumption. A lack of deposition by the precursor alone, or a window's upper end, is therefore no sign that it's stable. In the other limit, if its carbon can also become graphite with no barrier, which may be too easy, the precursor alone first goes on depositing at 300 °C in rev-vdW-DF2. Only bare C atoms and chains become graphite, so any other fragments can jam the face, and delay that by over 100 K."}, {"member": "Ir(hfac)(CO)2", "note": "No temperature can be given in rev-vdW-DF2, r²SCAN+rVV10, optB88-vdW and RPBE. The precursor's carbon has no sink in the model's main runs, so any that stays shuts the face, and limits the growth by assumption. A lack of deposition by the precursor alone, or a window's upper end, is therefore no sign that it's stable. In the other limit, if its carbon can also become graphite with no barrier, which may be too easy, the precursor alone still stops up to 650 °C in rev-vdW-DF2. Other residues, or fragments that don't reach bare C, can still shut the face, so that is no sign of stability either."}, {"member": "IrCp(CO)2", "note": "No temperature can be given in rev-vdW-DF2 and RPBE. With shared crowding, 798 K. As the precursor lands, a ligand already lets go of much of its hold on the metal, so its binding includes that, and its first barriers aren't those of the whole molecule. Whether a search finds such a form is partly chance, and can make similar precursors' binding differ by over 2 eV. The precursor's carbon has no sink in the model's main runs, so any that stays shuts the face, and limits the growth by assumption. A lack of deposition by the precursor alone, or a window's upper end, is therefore no sign that it's stable. In the other limit, if its carbon can also become graphite with no barrier, which may be too easy, the precursor alone first goes on depositing at 250 °C in rev-vdW-DF2. Only bare C atoms and chains become graphite, so any other fragments can jam the face, and delay that by over 100 K.", "r²SCAN+rVV10": 848.0, "optB88-vdW": 773.0}, {"member": "IrF6", "note": "None up to 923 K in rev-vdW-DF2, r²SCAN+rVV10, optB88-vdW and RPBE."}], "agreement": {"margin": 25.0, "all methods": {"on_each_member's_sign": {"agree": 2, "disagree": 0}, "on_each_pair's_order": {"agree": 1, "disagree": 0}}, "r²SCAN+rVV10 against optB88-vdW": {"on_each_member's_sign": {"agree": 2, "disagree": 0}, "on_each_pair's_order": {"agree": 1, "disagree": 0}, "mean_difference": 75.0, "mean_absolute_difference_as_percent_of_the_mean_size": 12.0, "mean_absolute_difference_in_changes_between_members_as_percent_of_their_mean_size": 0.0}}}, {"quantity": "the lowest temperature at which one dose of the precursor by itself leaves a C atom a nm² in broken ligands, in K", "methods_and_checks": ["Our own mean-field simulations of thermal ALD on one face of the film, every 25 °C from 50 to 650 °C, with rate constants from plane-wave DFT: rev-vdW-DF2's structures and vibrations, and each functional's single points. Doses are 10 Pa of the precursor for 2 s and 100 Pa of each co-reactant for 10 s. optB88-vdW is close kin to rev-vdW-DF2, and RPBE has no dispersion, which can give a molecule a false barrier to landing. The model has only the film's own surface and buries free carbon only where a quantity says so, so it can miss the decomposition that ends a real window. It assumes that by-products never return, so that an uphill cycle can run, that a dose of Si or B limits itself, and that just one layer of a compound film can react in a cycle, and mixes freely. It also assumes that H and a co-reactant's own species don't crowd the precursor's, though in DFT's layers they do. Many windows rest on that, so a note gives rev-vdW-DF2's value with shared crowding where it differs. Each cycle has its own list of steps, whose choice can change a carbon-bearing precursor's growth hundreds of times, and decide whether there is any. A full layer can jam, since a step's products need their whole size in it, which can give a false lack of growth. Growth can be very sensitive to those sizes: making one residue 7% smaller cut one cycle's a hundredfold, and giving fragments that differ only in H their own sizes, in place of one, moved some onsets by over 200 K, in several functionals alike. Growth counts as the film's where it's near its composition, the precursor doesn't go on depositing with its residues, and no one foreign solid stays favoured, with over one atom a nm² of its foreign elements on the face, through all the doses (in unlimited growth, the precursor's) of the last cycle, or of most of the last ones where they swing. One usually is after some dose, so a real film may be impure. Growth doesn't count as self-limited where a longer dose of the precursor, or of a co-reactant with Al or Zn, was found to raise the deposit steeply, to several layers. All four functionals put every checked deposition from a halide, a carbonyl or RuO4 too far uphill, by about half of its enthalpy's mean size, so a lack of growth, or etching, may be false even where they agree. This model missed our pass mark against published processes (70% of each outcome right, and temperatures within 50 K, better than guessing their median and 75% in order). So did an earlier version, whose cases guided its changes. It ran at its own doses, on flat faces, and is fitted to no case, but wasn't built blind to any. Growth counted, self-limited or not, at any temperature that the paper tried, unless one foreign solid stayed favoured. The figures are rev-vdW-DF2's. Its new cases are too few for a pass. Of 6 processes that grew the metal, it grew it in 3, but all of those are just old cases with one more dose. In 6 that grew an oxide or a nitride, it grew no metal, but nothing else either. For 7 precursors, its temperatures of decomposition were a mean 219 K from the published ones (42% of the absolute temperature; +162 K with its sign), or 120 K (23%; +40 K) if their carbon can become graphite, against 85 K for guessing their median. Many of the published ones are only upper bounds, and one is disputed. On the old cases, which are no test of the changes, it grew the metal in 19 of the 24 that did (RPBE in 4, and rev-vdW-DF2 in 2 if every adsorbate crowds every other), and wrongly in 3 of the 11 that didn't. It was off by 78 K (16%; +58 K) in 18 lowest reported temperatures of growth, against 47 K for guessing, and by 267 K (50%; +255 K) in 8 of decomposition, or 126 K (24%; +37 K) with graphite, against 86 K. Temperatures outside 50 to 650 °C count as those ends, and without graphite 9 of the 15 precursors didn't decompose below 650 °C. Most of the processes that grew the metal burn the ligands of Ru, Rh or Ir, and none confirms the model's growth from a chloride, or of a silicide or an aluminide. The model also missed our pass mark on published processes for Co, Cu, Ni, Pt, W and four nitrides, with no silicide or aluminide among them. They were listed beforehand, but the model was then changed after runs on closely related cycles, and a few weren't calculated. In rev-vdW-DF2 it grew the metal in 13 of 15 that did (7 if every adsorbate crowds every other, and 4 in RPBE), though two of those were only a Cu precursor's own decomposition. The count stayed at 13 until more of nitrogen's steps were added, which made it 14, but that came after these results had been seen, so the gain is no test. It grew the metal in just 2 of 12 more that had been set aside as poorer tests. It grew a conducting nitride in 2 of 10 that did, and only from 450 °C. Of 28 that gave an oxide, another nitride or nothing, it wrongly grew the conductor in 11 (4 with that crowding), and nothing in 14. With O₂ or O₃ as the only co-reactant, all 12 processes of Co, Cu, Ni and W really gave oxides, but it gave the metal in 7. It was off by a mean 122 K (23% of the absolute temperature; +89 K with its sign) in 11 lowest reported temperatures of growth, most of all on the nitrides, against 79 K for guessing their median. In 11 temperatures of decomposition, many only bounds and none on Cu or Ni, it was off by 264 K (51%; +264 K), or 135 K (26%; +84 K) with graphite, against 66 K. Those figures count as 650 °C the 2 that didn't grow below that, and the 7 that didn't decompose (1 with graphite)."], "members": [{"member": "Ir(C2H4)2(acac)", "note": "Perhaps lower in rev-vdW-DF2, r²SCAN+rVV10, optB88-vdW and RPBE. As the precursor lands, a ligand already lets go of much of its hold on the metal, so its binding includes that, and its first barriers aren't those of the whole molecule. Whether a search finds such a form is partly chance, and can make similar precursors' binding differ by over 2 eV. The precursor's carbon has no sink in the model's main runs, so any that stays shuts the face, and limits the growth by assumption. A lack of deposition by the precursor alone, or a window's upper end, is therefore no sign that it's stable. In the other limit, if its carbon can also become graphite with no barrier, which may be too easy, the precursor alone first goes on depositing at 175 °C in rev-vdW-DF2. Only bare C atoms and chains become graphite, so any other fragments can jam the face, and delay that by over 100 K. Near or below the simulated amounts of C*, DFT's layers rebuild the face or react, so their saturation is unsure, and a real face may go on reacting.", "rev-vdW-DF2": 323.0, "r²SCAN+rVV10": 323.0, "optB88-vdW": 323.0, "RPBE": 323.0}, {"member": "Ir(C2H4)2Cp", "note": "None up to 923 K in RPBE. Perhaps lower in rev-vdW-DF2, r²SCAN+rVV10 and optB88-vdW. The precursor's carbon has no sink in the model's main runs, so any that stays shuts the face, and limits the growth by assumption. A lack of deposition by the precursor alone, or a window's upper end, is therefore no sign that it's stable. In the other limit, if its carbon can also become graphite with no barrier, which may be too easy, the precursor alone first goes on depositing at 250 °C in rev-vdW-DF2. Only bare C atoms and chains become graphite, so any other fragments can jam the face, and delay that by over 100 K.", "rev-vdW-DF2": 323.0, "r²SCAN+rVV10": 323.0, "optB88-vdW": 323.0}, {"member": "Ir(CH2CHCH2)(CO)3", "note": "Perhaps lower in rev-vdW-DF2, r²SCAN+rVV10, optB88-vdW and RPBE. As the precursor lands, a ligand already lets go of much of its hold on the metal, so its binding includes that, and its first barriers aren't those of the whole molecule. Whether a search finds such a form is partly chance, and can make similar precursors' binding differ by over 2 eV. The precursor's carbon has no sink in the model's main runs, so any that stays shuts the face, and limits the growth by assumption. A lack of deposition by the precursor alone, or a window's upper end, is therefore no sign that it's stable. In the other limit, if its carbon can also become graphite with no barrier, which may be too easy, the precursor alone first goes on depositing at 175 °C in rev-vdW-DF2. Only bare C atoms and chains become graphite, so any other fragments can jam the face, and delay that by over 100 K.", "rev-vdW-DF2": 323.0, "r²SCAN+rVV10": 323.0, "optB88-vdW": 323.0, "RPBE": 323.0}, {"member": "Ir(CH2CHCH2)3", "note": "Perhaps lower in rev-vdW-DF2, r²SCAN+rVV10 and optB88-vdW. The precursor's carbon has no sink in the model's main runs, so any that stays shuts the face, and limits the growth by assumption. A lack of deposition by the precursor alone, or a window's upper end, is therefore no sign that it's stable. In the other limit, if its carbon can also become graphite with no barrier, which may be too easy, the precursor alone first goes on depositing at 150 °C in rev-vdW-DF2. Only bare C atoms and chains become graphite, so any other fragments can jam the face, and delay that by over 100 K. Near or below the simulated amounts of C*, DFT's layers rebuild the face or react, so their saturation is unsure, and a real face may go on reacting.", "rev-vdW-DF2": 323.0, "r²SCAN+rVV10": 323.0, "optB88-vdW": 323.0, "RPBE": 698.0}, {"member": "Ir(CH2CHCHCH2)Cp", "note": "None up to 923 K in RPBE. Perhaps lower in rev-vdW-DF2, r²SCAN+rVV10 and optB88-vdW. The precursor's carbon has no sink in the model's main runs, so any that stays shuts the face, and limits the growth by assumption. A lack of deposition by the precursor alone, or a window's upper end, is therefore no sign that it's stable. In the other limit, if its carbon can also become graphite with no barrier, which may be too easy, the precursor alone first goes on depositing at 225 °C in rev-vdW-DF2. Only bare C atoms and chains become graphite, so any other fragments can jam the face, and delay that by over 100 K.", "rev-vdW-DF2": 323.0, "r²SCAN+rVV10": 323.0, "optB88-vdW": 323.0}, {"member": "Ir(EtCp)(chd)", "note": "None up to 923 K in RPBE. Perhaps lower in rev-vdW-DF2, r²SCAN+rVV10 and optB88-vdW. The precursor's carbon has no sink in the model's main runs, so any that stays shuts the face, and limits the growth by assumption. A lack of deposition by the precursor alone, or a window's upper end, is therefore no sign that it's stable. In the other limit, if its carbon can also become graphite with no barrier, which may be too easy, the precursor alone first goes on depositing at 300 °C in rev-vdW-DF2. Only bare C atoms and chains become graphite, so any other fragments can jam the face, and delay that by over 100 K.", "rev-vdW-DF2": 323.0, "r²SCAN+rVV10": 323.0, "optB88-vdW": 323.0}, {"member": "Ir(EtCp)(cod)", "note": "None up to 923 K in RPBE. Perhaps lower in rev-vdW-DF2, r²SCAN+rVV10 and optB88-vdW. The precursor's carbon has no sink in the model's main runs, so any that stays shuts the face, and limits the growth by assumption. A lack of deposition by the precursor alone, or a window's upper end, is therefore no sign that it's stable. In the other limit, if its carbon can also become graphite with no barrier, which may be too easy, the precursor alone first goes on depositing at 325 °C in rev-vdW-DF2. Only bare C atoms and chains become graphite, so any other fragments can jam the face, and delay that by over 100 K.", "rev-vdW-DF2": 323.0, "r²SCAN+rVV10": 323.0, "optB88-vdW": 323.0}, {"member": "Ir(MeCp)(chd)", "note": "Perhaps lower in rev-vdW-DF2, r²SCAN+rVV10, optB88-vdW and RPBE. As the precursor lands, a ligand already lets go of much of its hold on the metal, so its binding includes that, and its first barriers aren't those of the whole molecule. Whether a search finds such a form is partly chance, and can make similar precursors' binding differ by over 2 eV. The precursor's carbon has no sink in the model's main runs, so any that stays shuts the face, and limits the growth by assumption. A lack of deposition by the precursor alone, or a window's upper end, is therefore no sign that it's stable. In the other limit, if its carbon can also become graphite with no barrier, which may be too easy, the precursor alone first goes on depositing at 325 °C in rev-vdW-DF2. Only bare C atoms and chains become graphite, so any other fragments can jam the face, and delay that by over 100 K.", "rev-vdW-DF2": 323.0, "r²SCAN+rVV10": 323.0, "optB88-vdW": 323.0, "RPBE": 323.0}, {"member": "Ir(MeCp)(cod)", "note": "None up to 923 K in RPBE. Perhaps lower in rev-vdW-DF2, r²SCAN+rVV10 and optB88-vdW. The precursor's carbon has no sink in the model's main runs, so any that stays shuts the face, and limits the growth by assumption. A lack of deposition by the precursor alone, or a window's upper end, is therefore no sign that it's stable. In the other limit, if its carbon can also become graphite with no barrier, which may be too easy, the precursor alone first goes on depositing at 325 °C in rev-vdW-DF2. Only bare C atoms and chains become graphite, so any other fragments can jam the face, and delay that by over 100 K.", "rev-vdW-DF2": 323.0, "r²SCAN+rVV10": 323.0, "optB88-vdW": 323.0}, {"member": "Ir(acac)(CO)2", "note": "Perhaps lower in rev-vdW-DF2, r²SCAN+rVV10, optB88-vdW and RPBE. The precursor's carbon has no sink in the model's main runs, so any that stays shuts the face, and limits the growth by assumption. A lack of deposition by the precursor alone, or a window's upper end, is therefore no sign that it's stable. In the other limit, if its carbon can also become graphite with no barrier, which may be too easy, the precursor alone first goes on depositing at 175 °C in rev-vdW-DF2. Only bare C atoms and chains become graphite, so any other fragments can jam the face, and delay that by over 100 K.", "rev-vdW-DF2": 323.0, "r²SCAN+rVV10": 323.0, "optB88-vdW": 323.0, "RPBE": 323.0}, {"member": "Ir(acac)3", "note": "None up to 923 K in RPBE. Perhaps lower in rev-vdW-DF2, r²SCAN+rVV10 and optB88-vdW. The precursor's carbon has no sink in the model's main runs, so any that stays shuts the face, and limits the growth by assumption. A lack of deposition by the precursor alone, or a window's upper end, is therefore no sign that it's stable. In the other limit, if its carbon can also become graphite with no barrier, which may be too easy, the precursor alone first goes on depositing at 250 °C in rev-vdW-DF2. Only bare C atoms and chains become graphite, so any other fragments can jam the face, and delay that by over 100 K. Near or below the simulated amounts of C*, DFT's layers rebuild the face or react, so their saturation is unsure, and a real face may go on reacting.", "rev-vdW-DF2": 323.0, "r²SCAN+rVV10": 323.0, "optB88-vdW": 323.0}, {"member": "Ir(cod)Cp", "note": "Perhaps lower in rev-vdW-DF2, r²SCAN+rVV10 and optB88-vdW. The precursor's carbon has no sink in the model's main runs, so any that stays shuts the face, and limits the growth by assumption. A lack of deposition by the precursor alone, or a window's upper end, is therefore no sign that it's stable. In the other limit, if its carbon can also become graphite with no barrier, which may be too easy, the precursor alone first goes on depositing at 300 °C in rev-vdW-DF2. Only bare C atoms and chains become graphite, so any other fragments can jam the face, and delay that by over 100 K.", "rev-vdW-DF2": 323.0, "r²SCAN+rVV10": 323.0, "optB88-vdW": 323.0, "RPBE": 773.0}, {"member": "Ir(hfac)(CO)2", "note": "Perhaps lower in rev-vdW-DF2, r²SCAN+rVV10, optB88-vdW and RPBE. The precursor's carbon has no sink in the model's main runs, so any that stays shuts the face, and limits the growth by assumption. A lack of deposition by the precursor alone, or a window's upper end, is therefore no sign that it's stable. In the other limit, if its carbon can also become graphite with no barrier, which may be too easy, the precursor alone still stops up to 650 °C in rev-vdW-DF2. Other residues, or fragments that don't reach bare C, can still shut the face, so that is no sign of stability either.", "rev-vdW-DF2": 323.0, "r²SCAN+rVV10": 323.0, "optB88-vdW": 323.0, "RPBE": 323.0}, {"member": "IrCp(CO)2", "note": "Perhaps lower in rev-vdW-DF2, r²SCAN+rVV10 and optB88-vdW. As the precursor lands, a ligand already lets go of much of its hold on the metal, so its binding includes that, and its first barriers aren't those of the whole molecule. Whether a search finds such a form is partly chance, and can make similar precursors' binding differ by over 2 eV. The precursor's carbon has no sink in the model's main runs, so any that stays shuts the face, and limits the growth by assumption. A lack of deposition by the precursor alone, or a window's upper end, is therefore no sign that it's stable. In the other limit, if its carbon can also become graphite with no barrier, which may be too easy, the precursor alone first goes on depositing at 250 °C in rev-vdW-DF2. Only bare C atoms and chains become graphite, so any other fragments can jam the face, and delay that by over 100 K.", "rev-vdW-DF2": 323.0, "r²SCAN+rVV10": 323.0, "optB88-vdW": 323.0, "RPBE": 623.0}], "agreement": {"margin": 25.0, "all methods but RPBE": {"on_each_member's_sign": {"agree": 14, "disagree": 0}, "on_each_pair's_order": {"agree": 0, "disagree": 0, "too_close_to_tell": 91}}, "all methods": {"on_each_member's_sign": {"agree": 14, "disagree": 0}, "on_each_pair's_order": {"agree": 0, "disagree": 0, "too_close_to_tell": 91}}, "r²SCAN+rVV10 against rev-vdW-DF2": {"on_each_member's_sign": {"agree": 14, "disagree": 0}, "on_each_pair's_order": {"agree": 0, "disagree": 0, "too_close_to_tell": 91}, "mean_difference": 0.0, "mean_absolute_difference_as_percent_of_the_mean_size": 0.0, "mean_absolute_difference_in_changes_between_members_as_percent_of_their_mean_size": null}, "optB88-vdW against rev-vdW-DF2": {"on_each_member's_sign": {"agree": 14, "disagree": 0}, "on_each_pair's_order": {"agree": 0, "disagree": 0, "too_close_to_tell": 91}, "mean_difference": 0.0, "mean_absolute_difference_as_percent_of_the_mean_size": 0.0, "mean_absolute_difference_in_changes_between_members_as_percent_of_their_mean_size": null}, "RPBE against rev-vdW-DF2": {"on_each_member's_sign": {"agree": 8, "disagree": 0}, "on_each_pair's_order": {"agree": 0, "disagree": 0, "too_close_to_tell": 28}, "mean_difference": 141.0, "mean_absolute_difference_as_percent_of_the_mean_size": 43.5, "mean_absolute_difference_in_changes_between_members_as_percent_of_their_mean_size": null}}}, {"quantity": "the lowest temperature at which the precursor by itself goes on depositing if its carbon can also become graphite with no barrier, in K", "methods_and_checks": ["Our own mean-field simulations of thermal ALD on one face of the film, every 25 °C from 50 to 650 °C, with rate constants from plane-wave DFT: rev-vdW-DF2's structures and vibrations, and each functional's single points. Doses are 10 Pa of the precursor for 2 s and 100 Pa of each co-reactant for 10 s. optB88-vdW is close kin to rev-vdW-DF2, and RPBE has no dispersion, which can give a molecule a false barrier to landing. The model has only the film's own surface and buries free carbon only where a quantity says so, so it can miss the decomposition that ends a real window. It assumes that by-products never return, so that an uphill cycle can run, that a dose of Si or B limits itself, and that just one layer of a compound film can react in a cycle, and mixes freely. It also assumes that H and a co-reactant's own species don't crowd the precursor's, though in DFT's layers they do. Many windows rest on that, so a note gives rev-vdW-DF2's value with shared crowding where it differs. Each cycle has its own list of steps, whose choice can change a carbon-bearing precursor's growth hundreds of times, and decide whether there is any. A full layer can jam, since a step's products need their whole size in it, which can give a false lack of growth. Growth can be very sensitive to those sizes: making one residue 7% smaller cut one cycle's a hundredfold, and giving fragments that differ only in H their own sizes, in place of one, moved some onsets by over 200 K, in several functionals alike. Growth counts as the film's where it's near its composition, the precursor doesn't go on depositing with its residues, and no one foreign solid stays favoured, with over one atom a nm² of its foreign elements on the face, through all the doses (in unlimited growth, the precursor's) of the last cycle, or of most of the last ones where they swing. One usually is after some dose, so a real film may be impure. Growth doesn't count as self-limited where a longer dose of the precursor, or of a co-reactant with Al or Zn, was found to raise the deposit steeply, to several layers. All four functionals put every checked deposition from a halide, a carbonyl or RuO4 too far uphill, by about half of its enthalpy's mean size, so a lack of growth, or etching, may be false even where they agree. This model missed our pass mark against published processes (70% of each outcome right, and temperatures within 50 K, better than guessing their median and 75% in order). So did an earlier version, whose cases guided its changes. It ran at its own doses, on flat faces, and is fitted to no case, but wasn't built blind to any. Growth counted, self-limited or not, at any temperature that the paper tried, unless one foreign solid stayed favoured. The figures are rev-vdW-DF2's. Its new cases are too few for a pass. Of 6 processes that grew the metal, it grew it in 3, but all of those are just old cases with one more dose. In 6 that grew an oxide or a nitride, it grew no metal, but nothing else either. For 7 precursors, its temperatures of decomposition were a mean 219 K from the published ones (42% of the absolute temperature; +162 K with its sign), or 120 K (23%; +40 K) if their carbon can become graphite, against 85 K for guessing their median. Many of the published ones are only upper bounds, and one is disputed. On the old cases, which are no test of the changes, it grew the metal in 19 of the 24 that did (RPBE in 4, and rev-vdW-DF2 in 2 if every adsorbate crowds every other), and wrongly in 3 of the 11 that didn't. It was off by 78 K (16%; +58 K) in 18 lowest reported temperatures of growth, against 47 K for guessing, and by 267 K (50%; +255 K) in 8 of decomposition, or 126 K (24%; +37 K) with graphite, against 86 K. Temperatures outside 50 to 650 °C count as those ends, and without graphite 9 of the 15 precursors didn't decompose below 650 °C. Most of the processes that grew the metal burn the ligands of Ru, Rh or Ir, and none confirms the model's growth from a chloride, or of a silicide or an aluminide. The model also missed our pass mark on published processes for Co, Cu, Ni, Pt, W and four nitrides, with no silicide or aluminide among them. They were listed beforehand, but the model was then changed after runs on closely related cycles, and a few weren't calculated. In rev-vdW-DF2 it grew the metal in 13 of 15 that did (7 if every adsorbate crowds every other, and 4 in RPBE), though two of those were only a Cu precursor's own decomposition. The count stayed at 13 until more of nitrogen's steps were added, which made it 14, but that came after these results had been seen, so the gain is no test. It grew the metal in just 2 of 12 more that had been set aside as poorer tests. It grew a conducting nitride in 2 of 10 that did, and only from 450 °C. Of 28 that gave an oxide, another nitride or nothing, it wrongly grew the conductor in 11 (4 with that crowding), and nothing in 14. With O₂ or O₃ as the only co-reactant, all 12 processes of Co, Cu, Ni and W really gave oxides, but it gave the metal in 7. It was off by a mean 122 K (23% of the absolute temperature; +89 K with its sign) in 11 lowest reported temperatures of growth, most of all on the nitrides, against 79 K for guessing their median. In 11 temperatures of decomposition, many only bounds and none on Cu or Ni, it was off by 264 K (51%; +264 K), or 135 K (26%; +84 K) with graphite, against 66 K. Those figures count as 650 °C the 2 that didn't grow below that, and the 7 that didn't decompose (1 with graphite)."], "members": [{"member": "Ir(C2H4)2(acac)", "note": "No temperature can be given in RPBE. With shared crowding, 473 K. As the precursor lands, a ligand already lets go of much of its hold on the metal, so its binding includes that, and its first barriers aren't those of the whole molecule. Whether a search finds such a form is partly chance, and can make similar precursors' binding differ by over 2 eV. The precursor's carbon has no sink in the model's main runs, so any that stays shuts the face, and limits the growth by assumption. A lack of deposition by the precursor alone, or a window's upper end, is therefore no sign that it's stable. In the other limit, if its carbon can also become graphite with no barrier, which may be too easy, the precursor alone first goes on depositing at 175 °C in rev-vdW-DF2. Only bare C atoms and chains become graphite, so any other fragments can jam the face, and delay that by over 100 K. Near or below the simulated amounts of C*, DFT's layers rebuild the face or react, so their saturation is unsure, and a real face may go on reacting.", "rev-vdW-DF2": 448.0, "r²SCAN+rVV10": 448.0, "optB88-vdW": 448.0}, {"member": "Ir(C2H4)2Cp", "note": "No temperature can be given in RPBE. With shared crowding, 573 K. The precursor's carbon has no sink in the model's main runs, so any that stays shuts the face, and limits the growth by assumption. A lack of deposition by the precursor alone, or a window's upper end, is therefore no sign that it's stable. In the other limit, if its carbon can also become graphite with no barrier, which may be too easy, the precursor alone first goes on depositing at 250 °C in rev-vdW-DF2. Only bare C atoms and chains become graphite, so any other fragments can jam the face, and delay that by over 100 K.", "rev-vdW-DF2": 523.0, "r²SCAN+rVV10": 573.0, "optB88-vdW": 523.0}, {"member": "Ir(CH2CHCH2)(CO)3", "note": "With shared crowding, 498 K. As the precursor lands, a ligand already lets go of much of its hold on the metal, so its binding includes that, and its first barriers aren't those of the whole molecule. Whether a search finds such a form is partly chance, and can make similar precursors' binding differ by over 2 eV. The precursor's carbon has no sink in the model's main runs, so any that stays shuts the face, and limits the growth by assumption. A lack of deposition by the precursor alone, or a window's upper end, is therefore no sign that it's stable. In the other limit, if its carbon can also become graphite with no barrier, which may be too easy, the precursor alone first goes on depositing at 175 °C in rev-vdW-DF2. Only bare C atoms and chains become graphite, so any other fragments can jam the face, and delay that by over 100 K.", "rev-vdW-DF2": 448.0, "r²SCAN+rVV10": 448.0, "optB88-vdW": 448.0, "RPBE": 423.0}, {"member": "Ir(CH2CHCH2)3", "note": "No temperature can be given in RPBE. With shared crowding, 473 K. The precursor's carbon has no sink in the model's main runs, so any that stays shuts the face, and limits the growth by assumption. A lack of deposition by the precursor alone, or a window's upper end, is therefore no sign that it's stable. In the other limit, if its carbon can also become graphite with no barrier, which may be too easy, the precursor alone first goes on depositing at 150 °C in rev-vdW-DF2. Only bare C atoms and chains become graphite, so any other fragments can jam the face, and delay that by over 100 K. Near or below the simulated amounts of C*, DFT's layers rebuild the face or react, so their saturation is unsure, and a real face may go on reacting.", "rev-vdW-DF2": 423.0, "r²SCAN+rVV10": 448.0, "optB88-vdW": 423.0}, {"member": "Ir(CH2CHCHCH2)Cp", "note": "No temperature can be given in RPBE. With shared crowding, 523 K. The precursor's carbon has no sink in the model's main runs, so any that stays shuts the face, and limits the growth by assumption. A lack of deposition by the precursor alone, or a window's upper end, is therefore no sign that it's stable. In the other limit, if its carbon can also become graphite with no barrier, which may be too easy, the precursor alone first goes on depositing at 225 °C in rev-vdW-DF2. Only bare C atoms and chains become graphite, so any other fragments can jam the face, and delay that by over 100 K.", "rev-vdW-DF2": 498.0, "optB88-vdW": 523.0}, {"member": "Ir(EtCp)(chd)", "note": "No temperature can be given in RPBE. The precursor's carbon has no sink in the model's main runs, so any that stays shuts the face, and limits the growth by assumption. A lack of deposition by the precursor alone, or a window's upper end, is therefore no sign that it's stable. In the other limit, if its carbon can also become graphite with no barrier, which may be too easy, the precursor alone first goes on depositing at 300 °C in rev-vdW-DF2. Only bare C atoms and chains become graphite, so any other fragments can jam the face, and delay that by over 100 K.", "rev-vdW-DF2": 573.0, "r²SCAN+rVV10": 623.0, "optB88-vdW": 573.0}, {"member": "Ir(EtCp)(cod)", "note": "No temperature can be given in RPBE. With shared crowding, 573 K. The precursor's carbon has no sink in the model's main runs, so any that stays shuts the face, and limits the growth by assumption. A lack of deposition by the precursor alone, or a window's upper end, is therefore no sign that it's stable. In the other limit, if its carbon can also become graphite with no barrier, which may be too easy, the precursor alone first goes on depositing at 325 °C in rev-vdW-DF2. Only bare C atoms and chains become graphite, so any other fragments can jam the face, and delay that by over 100 K.", "r²SCAN+rVV10": 623.0}, {"member": "Ir(MeCp)(chd)", "note": "With shared crowding, 573 K. As the precursor lands, a ligand already lets go of much of its hold on the metal, so its binding includes that, and its first barriers aren't those of the whole molecule. Whether a search finds such a form is partly chance, and can make similar precursors' binding differ by over 2 eV. The precursor's carbon has no sink in the model's main runs, so any that stays shuts the face, and limits the growth by assumption. A lack of deposition by the precursor alone, or a window's upper end, is therefore no sign that it's stable. In the other limit, if its carbon can also become graphite with no barrier, which may be too easy, the precursor alone first goes on depositing at 325 °C in rev-vdW-DF2. Only bare C atoms and chains become graphite, so any other fragments can jam the face, and delay that by over 100 K.", "optB88-vdW": 573.0, "RPBE": 548.0}, {"member": "Ir(MeCp)(cod)", "note": "No temperature can be given in RPBE. The precursor's carbon has no sink in the model's main runs, so any that stays shuts the face, and limits the growth by assumption. A lack of deposition by the precursor alone, or a window's upper end, is therefore no sign that it's stable. In the other limit, if its carbon can also become graphite with no barrier, which may be too easy, the precursor alone first goes on depositing at 325 °C in rev-vdW-DF2. Only bare C atoms and chains become graphite, so any other fragments can jam the face, and delay that by over 100 K.", "r²SCAN+rVV10": 623.0}, {"member": "Ir(acac)(CO)2", "note": "With shared crowding, 473 K. The precursor's carbon has no sink in the model's main runs, so any that stays shuts the face, and limits the growth by assumption. A lack of deposition by the precursor alone, or a window's upper end, is therefore no sign that it's stable. In the other limit, if its carbon can also become graphite with no barrier, which may be too easy, the precursor alone first goes on depositing at 175 °C in rev-vdW-DF2. Only bare C atoms and chains become graphite, so any other fragments can jam the face, and delay that by over 100 K.", "rev-vdW-DF2": 448.0, "r²SCAN+rVV10": 448.0, "optB88-vdW": 473.0, "RPBE": 448.0}, {"member": "Ir(acac)3", "note": "No temperature can be given in RPBE. With shared crowding, 498 K. The precursor's carbon has no sink in the model's main runs, so any that stays shuts the face, and limits the growth by assumption. A lack of deposition by the precursor alone, or a window's upper end, is therefore no sign that it's stable. In the other limit, if its carbon can also become graphite with no barrier, which may be too easy, the precursor alone first goes on depositing at 250 °C in rev-vdW-DF2. Only bare C atoms and chains become graphite, so any other fragments can jam the face, and delay that by over 100 K. Near or below the simulated amounts of C*, DFT's layers rebuild the face or react, so their saturation is unsure, and a real face may go on reacting.", "rev-vdW-DF2": 523.0, "r²SCAN+rVV10": 548.0, "optB88-vdW": 523.0}, {"member": "Ir(cod)Cp", "note": "No temperature can be given in RPBE. The precursor's carbon has no sink in the model's main runs, so any that stays shuts the face, and limits the growth by assumption. A lack of deposition by the precursor alone, or a window's upper end, is therefore no sign that it's stable. In the other limit, if its carbon can also become graphite with no barrier, which may be too easy, the precursor alone first goes on depositing at 300 °C in rev-vdW-DF2. Only bare C atoms and chains become graphite, so any other fragments can jam the face, and delay that by over 100 K.", "rev-vdW-DF2": 573.0, "r²SCAN+rVV10": 573.0}, {"member": "Ir(hfac)(CO)2", "note": "No temperature can be given in rev-vdW-DF2, r²SCAN+rVV10, optB88-vdW and RPBE. The precursor's carbon has no sink in the model's main runs, so any that stays shuts the face, and limits the growth by assumption. A lack of deposition by the precursor alone, or a window's upper end, is therefore no sign that it's stable. In the other limit, if its carbon can also become graphite with no barrier, which may be too easy, the precursor alone still stops up to 650 °C in rev-vdW-DF2. Other residues, or fragments that don't reach bare C, can still shut the face, so that is no sign of stability either."}, {"member": "IrCp(CO)2", "note": "With shared crowding, 573 K. As the precursor lands, a ligand already lets go of much of its hold on the metal, so its binding includes that, and its first barriers aren't those of the whole molecule. Whether a search finds such a form is partly chance, and can make similar precursors' binding differ by over 2 eV. The precursor's carbon has no sink in the model's main runs, so any that stays shuts the face, and limits the growth by assumption. A lack of deposition by the precursor alone, or a window's upper end, is therefore no sign that it's stable. In the other limit, if its carbon can also become graphite with no barrier, which may be too easy, the precursor alone first goes on depositing at 250 °C in rev-vdW-DF2. Only bare C atoms and chains become graphite, so any other fragments can jam the face, and delay that by over 100 K.", "rev-vdW-DF2": 523.0, "r²SCAN+rVV10": 523.0, "optB88-vdW": 623.0}]}, {"quantity": "the width of the film's window of self-limited growth up to 400 °C, in K (25 for each temperature in it)", "methods_and_checks": ["Our own mean-field simulations of thermal ALD on one face of the film, every 25 °C from 50 to 650 °C, with rate constants from plane-wave DFT: rev-vdW-DF2's structures and vibrations, and each functional's single points. Doses are 10 Pa of the precursor for 2 s and 100 Pa of each co-reactant for 10 s. optB88-vdW is close kin to rev-vdW-DF2, and RPBE has no dispersion, which can give a molecule a false barrier to landing. The model has only the film's own surface and buries free carbon only where a quantity says so, so it can miss the decomposition that ends a real window. It assumes that by-products never return, so that an uphill cycle can run, that a dose of Si or B limits itself, and that just one layer of a compound film can react in a cycle, and mixes freely. It also assumes that H and a co-reactant's own species don't crowd the precursor's, though in DFT's layers they do. Many windows rest on that, so a note gives rev-vdW-DF2's value with shared crowding where it differs. Each cycle has its own list of steps, whose choice can change a carbon-bearing precursor's growth hundreds of times, and decide whether there is any. A full layer can jam, since a step's products need their whole size in it, which can give a false lack of growth. Growth can be very sensitive to those sizes: making one residue 7% smaller cut one cycle's a hundredfold, and giving fragments that differ only in H their own sizes, in place of one, moved some onsets by over 200 K, in several functionals alike. Growth counts as the film's where it's near its composition, the precursor doesn't go on depositing with its residues, and no one foreign solid stays favoured, with over one atom a nm² of its foreign elements on the face, through all the doses (in unlimited growth, the precursor's) of the last cycle, or of most of the last ones where they swing. One usually is after some dose, so a real film may be impure. Growth doesn't count as self-limited where a longer dose of the precursor, or of a co-reactant with Al or Zn, was found to raise the deposit steeply, to several layers. All four functionals put every checked deposition from a halide, a carbonyl or RuO4 too far uphill, by about half of its enthalpy's mean size, so a lack of growth, or etching, may be false even where they agree. This model missed our pass mark against published processes (70% of each outcome right, and temperatures within 50 K, better than guessing their median and 75% in order). So did an earlier version, whose cases guided its changes. It ran at its own doses, on flat faces, and is fitted to no case, but wasn't built blind to any. Growth counted, self-limited or not, at any temperature that the paper tried, unless one foreign solid stayed favoured. The figures are rev-vdW-DF2's. Its new cases are too few for a pass. Of 6 processes that grew the metal, it grew it in 3, but all of those are just old cases with one more dose. In 6 that grew an oxide or a nitride, it grew no metal, but nothing else either. For 7 precursors, its temperatures of decomposition were a mean 219 K from the published ones (42% of the absolute temperature; +162 K with its sign), or 120 K (23%; +40 K) if their carbon can become graphite, against 85 K for guessing their median. Many of the published ones are only upper bounds, and one is disputed. On the old cases, which are no test of the changes, it grew the metal in 19 of the 24 that did (RPBE in 4, and rev-vdW-DF2 in 2 if every adsorbate crowds every other), and wrongly in 3 of the 11 that didn't. It was off by 78 K (16%; +58 K) in 18 lowest reported temperatures of growth, against 47 K for guessing, and by 267 K (50%; +255 K) in 8 of decomposition, or 126 K (24%; +37 K) with graphite, against 86 K. Temperatures outside 50 to 650 °C count as those ends, and without graphite 9 of the 15 precursors didn't decompose below 650 °C. Most of the processes that grew the metal burn the ligands of Ru, Rh or Ir, and none confirms the model's growth from a chloride, or of a silicide or an aluminide. The model also missed our pass mark on published processes for Co, Cu, Ni, Pt, W and four nitrides, with no silicide or aluminide among them. They were listed beforehand, but the model was then changed after runs on closely related cycles, and a few weren't calculated. In rev-vdW-DF2 it grew the metal in 13 of 15 that did (7 if every adsorbate crowds every other, and 4 in RPBE), though two of those were only a Cu precursor's own decomposition. The count stayed at 13 until more of nitrogen's steps were added, which made it 14, but that came after these results had been seen, so the gain is no test. It grew the metal in just 2 of 12 more that had been set aside as poorer tests. It grew a conducting nitride in 2 of 10 that did, and only from 450 °C. Of 28 that gave an oxide, another nitride or nothing, it wrongly grew the conductor in 11 (4 with that crowding), and nothing in 14. With O₂ or O₃ as the only co-reactant, all 12 processes of Co, Cu, Ni and W really gave oxides, but it gave the metal in 7. It was off by a mean 122 K (23% of the absolute temperature; +89 K with its sign) in 11 lowest reported temperatures of growth, most of all on the nitrides, against 79 K for guessing their median. In 11 temperatures of decomposition, many only bounds and none on Cu or Ni, it was off by 264 K (51%; +264 K), or 135 K (26%; +84 K) with graphite, against 66 K. Those figures count as 650 °C the 2 that didn't grow below that, and the 7 that didn't decompose (1 with graphite)."], "members": [{"member": "Ir(C2H4)2(acac)", "note": "With shared crowding, 25 K. The precursor's own deposition leaves 0 K of rev-vdW-DF2's window if its carbon can also become graphite with no barrier. At 375 °C rev-vdW-DF2 favours solid C after Ir(C2H4)2(acac), by 1.10 eV an atom. The model keeps such atoms on top, for another dose to remove, so a real film may be less pure, or that solid. As the precursor lands, a ligand already lets go of much of its hold on the metal, so its binding includes that, and its first barriers aren't those of the whole molecule. Whether a search finds such a form is partly chance, and can make similar precursors' binding differ by over 2 eV. The precursor's carbon has no sink in the model's main runs, so any that stays shuts the face, and limits the growth by assumption. A lack of deposition by the precursor alone, or a window's upper end, is therefore no sign that it's stable. In the other limit, if its carbon can also become graphite with no barrier, which may be too easy, the precursor alone first goes on depositing at 175 °C in rev-vdW-DF2. Only bare C atoms and chains become graphite, so any other fragments can jam the face, and delay that by over 100 K. Near or below the simulated amounts of C*, DFT's layers rebuild the face or react, so their saturation is unsure, and a real face may go on reacting.", "rev-vdW-DF2": 100.0, "r²SCAN+rVV10": 75.0, "optB88-vdW": 100.0, "RPBE": 125.0}, {"member": "Ir(C2H4)2Cp", "note": "With shared crowding, 0 K. The precursor's own deposition leaves 0 K of rev-vdW-DF2's window if its carbon can also become graphite with no barrier. At 375 °C rev-vdW-DF2 favours solid C after Ir(C2H4)2Cp, by 1.03 eV an atom. The model keeps such atoms on top, for another dose to remove, so a real film may be less pure, or that solid. The precursor's carbon has no sink in the model's main runs, so any that stays shuts the face, and limits the growth by assumption. A lack of deposition by the precursor alone, or a window's upper end, is therefore no sign that it's stable. In the other limit, if its carbon can also become graphite with no barrier, which may be too easy, the precursor alone first goes on depositing at 250 °C in rev-vdW-DF2. Only bare C atoms and chains become graphite, so any other fragments can jam the face, and delay that by over 100 K. At 300 to 325 °C in optB88-vdW the cycles don't settle, but swing, and their mean is given. Such swings need the model's uniform layer, and may not be real.", "rev-vdW-DF2": 100.0, "r²SCAN+rVV10": 75.0, "optB88-vdW": 100.0, "RPBE": 0.0}, {"member": "Ir(CH2CHCH2)(CO)3", "note": "As the precursor lands, a ligand already lets go of much of its hold on the metal, so its binding includes that, and its first barriers aren't those of the whole molecule. Whether a search finds such a form is partly chance, and can make similar precursors' binding differ by over 2 eV. The precursor's carbon has no sink in the model's main runs, so any that stays shuts the face, and limits the growth by assumption. A lack of deposition by the precursor alone, or a window's upper end, is therefore no sign that it's stable. In the other limit, if its carbon can also become graphite with no barrier, which may be too easy, the precursor alone first goes on depositing at 175 °C in rev-vdW-DF2. Only bare C atoms and chains become graphite, so any other fragments can jam the face, and delay that by over 100 K. ", "rev-vdW-DF2": 0.0, "r²SCAN+rVV10": 0.0, "optB88-vdW": 0.0, "RPBE": 100.0}, {"member": "Ir(CH2CHCH2)3", "note": "With shared crowding, 25 K. The precursor's own deposition leaves 0 K of rev-vdW-DF2's window if its carbon can also become graphite with no barrier. At 375 °C rev-vdW-DF2 favours solid C after Ir(CH2CHCH2)3, by 1.09 eV an atom. The model keeps such atoms on top, for another dose to remove, so a real film may be less pure, or that solid. The precursor's carbon has no sink in the model's main runs, so any that stays shuts the face, and limits the growth by assumption. A lack of deposition by the precursor alone, or a window's upper end, is therefore no sign that it's stable. In the other limit, if its carbon can also become graphite with no barrier, which may be too easy, the precursor alone first goes on depositing at 150 °C in rev-vdW-DF2. Only bare C atoms and chains become graphite, so any other fragments can jam the face, and delay that by over 100 K. Near or below the simulated amounts of C*, DFT's layers rebuild the face or react, so their saturation is unsure, and a real face may go on reacting.", "rev-vdW-DF2": 100.0, "r²SCAN+rVV10": 50.0, "optB88-vdW": 100.0, "RPBE": 0.0}, {"member": "Ir(CH2CHCHCH2)Cp", "note": "With shared crowding, 0 K. The precursor's own deposition leaves 0 K of rev-vdW-DF2's window if its carbon can also become graphite with no barrier. At 375 °C rev-vdW-DF2 favours solid C after Ir(CH2CHCHCH2)Cp, by 1.10 eV an atom. The model keeps such atoms on top, for another dose to remove, so a real film may be less pure, or that solid. The precursor's carbon has no sink in the model's main runs, so any that stays shuts the face, and limits the growth by assumption. A lack of deposition by the precursor alone, or a window's upper end, is therefore no sign that it's stable. In the other limit, if its carbon can also become graphite with no barrier, which may be too easy, the precursor alone first goes on depositing at 225 °C in rev-vdW-DF2. Only bare C atoms and chains become graphite, so any other fragments can jam the face, and delay that by over 100 K. At 300 to 325 °C in optB88-vdW the cycles don't settle, but swing, and their mean is given. Such swings need the model's uniform layer, and may not be real.", "rev-vdW-DF2": 100.0, "r²SCAN+rVV10": 75.0, "optB88-vdW": 100.0, "RPBE": 0.0}, {"member": "Ir(EtCp)(chd)", "note": "With shared crowding, 0 K. The precursor's own deposition leaves 0 K of rev-vdW-DF2's window if its carbon can also become graphite with no barrier. At 375 °C rev-vdW-DF2 favours solid C after Ir(EtCp)(chd), by 0.78 eV an atom. The model keeps such atoms on top, for another dose to remove, so a real film may be less pure, or that solid. The precursor's carbon has no sink in the model's main runs, so any that stays shuts the face, and limits the growth by assumption. A lack of deposition by the precursor alone, or a window's upper end, is therefore no sign that it's stable. In the other limit, if its carbon can also become graphite with no barrier, which may be too easy, the precursor alone first goes on depositing at 300 °C in rev-vdW-DF2. Only bare C atoms and chains become graphite, so any other fragments can jam the face, and delay that by over 100 K. At 325 °C in r²SCAN+rVV10; 300 to 325 °C in optB88-vdW the cycles don't settle, but swing, and their mean is given. Such swings need the model's uniform layer, and may not be real.", "rev-vdW-DF2": 100.0, "r²SCAN+rVV10": 75.0, "optB88-vdW": 100.0, "RPBE": 0.0}, {"member": "Ir(EtCp)(cod)", "note": "With shared crowding, 0 K. The precursor's own deposition leaves 0 K of rev-vdW-DF2's window if its carbon can also become graphite with no barrier. At 375 °C rev-vdW-DF2 favours solid C after Ir(EtCp)(cod), by 0.82 eV an atom. The model keeps such atoms on top, for another dose to remove, so a real film may be less pure, or that solid. The precursor's carbon has no sink in the model's main runs, so any that stays shuts the face, and limits the growth by assumption. A lack of deposition by the precursor alone, or a window's upper end, is therefore no sign that it's stable. In the other limit, if its carbon can also become graphite with no barrier, which may be too easy, the precursor alone first goes on depositing at 325 °C in rev-vdW-DF2. Only bare C atoms and chains become graphite, so any other fragments can jam the face, and delay that by over 100 K. At 300 to 325 °C in optB88-vdW the cycles don't settle, but swing, and their mean is given. Such swings need the model's uniform layer, and may not be real.", "rev-vdW-DF2": 75.0, "r²SCAN+rVV10": 50.0, "optB88-vdW": 75.0, "RPBE": 0.0}, {"member": "Ir(MeCp)(chd)", "note": "With shared crowding, 0 K. The precursor's own deposition leaves 0 K of rev-vdW-DF2's window if its carbon can also become graphite with no barrier. At 375 °C rev-vdW-DF2 favours solid C after Ir(MeCp)(chd), by 0.95 eV an atom. The model keeps such atoms on top, for another dose to remove, so a real film may be less pure, or that solid. As the precursor lands, a ligand already lets go of much of its hold on the metal, so its binding includes that, and its first barriers aren't those of the whole molecule. Whether a search finds such a form is partly chance, and can make similar precursors' binding differ by over 2 eV. The precursor's carbon has no sink in the model's main runs, so any that stays shuts the face, and limits the growth by assumption. A lack of deposition by the precursor alone, or a window's upper end, is therefore no sign that it's stable. In the other limit, if its carbon can also become graphite with no barrier, which may be too easy, the precursor alone first goes on depositing at 325 °C in rev-vdW-DF2. Only bare C atoms and chains become graphite, so any other fragments can jam the face, and delay that by over 100 K. At 175 and 325 to 350 °C in optB88-vdW; 325 °C in RPBE the cycles don't settle, but swing, and their mean is given. Such swings need the model's uniform layer, and may not be real.", "rev-vdW-DF2": 100.0, "r²SCAN+rVV10": 75.0, "optB88-vdW": 75.0, "RPBE": 100.0}, {"member": "Ir(MeCp)(cod)", "note": "With shared crowding, 0 K. The precursor's own deposition leaves 0 K of rev-vdW-DF2's window if its carbon can also become graphite with no barrier. At 375 °C rev-vdW-DF2 favours solid C after Ir(MeCp)(cod), by 0.94 eV an atom. The model keeps such atoms on top, for another dose to remove, so a real film may be less pure, or that solid. The precursor's carbon has no sink in the model's main runs, so any that stays shuts the face, and limits the growth by assumption. A lack of deposition by the precursor alone, or a window's upper end, is therefore no sign that it's stable. In the other limit, if its carbon can also become graphite with no barrier, which may be too easy, the precursor alone first goes on depositing at 325 °C in rev-vdW-DF2. Only bare C atoms and chains become graphite, so any other fragments can jam the face, and delay that by over 100 K. At 325 °C in optB88-vdW the cycles don't settle, but swing, and their mean is given. Such swings need the model's uniform layer, and may not be real.", "rev-vdW-DF2": 100.0, "r²SCAN+rVV10": 50.0, "optB88-vdW": 100.0, "RPBE": 0.0}, {"member": "Ir(acac)(CO)2", "note": "With shared crowding, 25 K. The precursor's own deposition leaves 0 K of rev-vdW-DF2's window if its carbon can also become graphite with no barrier. At 375 °C rev-vdW-DF2 favours solid C after Ir(acac)(CO)2, by 1.01 eV an atom. The model keeps such atoms on top, for another dose to remove, so a real film may be less pure, or that solid. The precursor's carbon has no sink in the model's main runs, so any that stays shuts the face, and limits the growth by assumption. A lack of deposition by the precursor alone, or a window's upper end, is therefore no sign that it's stable. In the other limit, if its carbon can also become graphite with no barrier, which may be too easy, the precursor alone first goes on depositing at 175 °C in rev-vdW-DF2. Only bare C atoms and chains become graphite, so any other fragments can jam the face, and delay that by over 100 K.", "rev-vdW-DF2": 100.0, "r²SCAN+rVV10": 75.0, "optB88-vdW": 100.0, "RPBE": 100.0}, {"member": "Ir(acac)3", "note": "With shared crowding, 25 K. The precursor's own deposition leaves 0 K of rev-vdW-DF2's window if its carbon can also become graphite with no barrier. At 375 °C rev-vdW-DF2 favours solid C after Ir(acac)3, by 0.36 eV an atom. The model keeps such atoms on top, for another dose to remove, so a real film may be less pure, or that solid. The precursor's carbon has no sink in the model's main runs, so any that stays shuts the face, and limits the growth by assumption. A lack of deposition by the precursor alone, or a window's upper end, is therefore no sign that it's stable. In the other limit, if its carbon can also become graphite with no barrier, which may be too easy, the precursor alone first goes on depositing at 250 °C in rev-vdW-DF2. Only bare C atoms and chains become graphite, so any other fragments can jam the face, and delay that by over 100 K. Near or below the simulated amounts of C*, DFT's layers rebuild the face or react, so their saturation is unsure, and a real face may go on reacting.", "rev-vdW-DF2": 75.0, "r²SCAN+rVV10": 50.0, "optB88-vdW": 100.0, "RPBE": 0.0}, {"member": "Ir(cod)Cp", "note": "With shared crowding, 0 K. The precursor's own deposition leaves 0 K of rev-vdW-DF2's window if its carbon can also become graphite with no barrier. At 375 °C rev-vdW-DF2 favours solid C after Ir(cod)Cp, by 0.95 eV an atom. The model keeps such atoms on top, for another dose to remove, so a real film may be less pure, or that solid. The precursor's carbon has no sink in the model's main runs, so any that stays shuts the face, and limits the growth by assumption. A lack of deposition by the precursor alone, or a window's upper end, is therefore no sign that it's stable. In the other limit, if its carbon can also become graphite with no barrier, which may be too easy, the precursor alone first goes on depositing at 300 °C in rev-vdW-DF2. Only bare C atoms and chains become graphite, so any other fragments can jam the face, and delay that by over 100 K. At 300 °C in rev-vdW-DF2; 325 °C in optB88-vdW the cycles don't settle, but swing, and their mean is given. Such swings need the model's uniform layer, and may not be real.", "rev-vdW-DF2": 100.0, "r²SCAN+rVV10": 50.0, "optB88-vdW": 75.0, "RPBE": 0.0}, {"member": "Ir(hfac)(CO)2", "note": "With shared crowding, 0 K. At 375 °C rev-vdW-DF2 favours solid C after Ir(hfac)(CO)2, by 0.72 eV an atom. The model keeps such atoms on top, for another dose to remove, so a real film may be less pure, or that solid. The precursor's carbon has no sink in the model's main runs, so any that stays shuts the face, and limits the growth by assumption. A lack of deposition by the precursor alone, or a window's upper end, is therefore no sign that it's stable. In the other limit, if its carbon can also become graphite with no barrier, which may be too easy, the precursor alone still stops up to 650 °C in rev-vdW-DF2. Other residues, or fragments that don't reach bare C, can still shut the face, so that is no sign of stability either. At 300 °C in optB88-vdW; 300 to 350 °C in RPBE the cycles don't settle, but swing, and their mean is given. Such swings need the model's uniform layer, and may not be real.", "rev-vdW-DF2": 100.0, "r²SCAN+rVV10": 75.0, "optB88-vdW": 100.0, "RPBE": 75.0}, {"member": "IrCp(CO)2", "note": "With shared crowding, 0 K. The precursor's own deposition leaves 0 K of rev-vdW-DF2's window if its carbon can also become graphite with no barrier. At 375 °C rev-vdW-DF2 favours solid C after IrCp(CO)2, by 1.33 eV an atom. The model keeps such atoms on top, for another dose to remove, so a real film may be less pure, or that solid. As the precursor lands, a ligand already lets go of much of its hold on the metal, so its binding includes that, and its first barriers aren't those of the whole molecule. Whether a search finds such a form is partly chance, and can make similar precursors' binding differ by over 2 eV. The precursor's carbon has no sink in the model's main runs, so any that stays shuts the face, and limits the growth by assumption. A lack of deposition by the precursor alone, or a window's upper end, is therefore no sign that it's stable. In the other limit, if its carbon can also become graphite with no barrier, which may be too easy, the precursor alone first goes on depositing at 250 °C in rev-vdW-DF2. Only bare C atoms and chains become graphite, so any other fragments can jam the face, and delay that by over 100 K. ", "rev-vdW-DF2": 100.0, "r²SCAN+rVV10": 75.0, "optB88-vdW": 75.0, "RPBE": 75.0}, {"member": "IrF6", "note": "IrF4 leaves as fast as its vapour pressure in the model allows at 50 °C in r²SCAN+rVV10; 50 °C in optB88-vdW. That rate is an upper bound, and the pressure can be several powers of ten off, so any etching, onset or end of growth there is unsure. Whether the film grows up to 400 °C in rev-vdW-DF2 is reversed if a metal atom can join or leave the film with one halogen, as at a kink.", "rev-vdW-DF2": 0.0, "r²SCAN+rVV10": 0.0, "optB88-vdW": 0.0, "RPBE": 0.0}], "agreement": {"margin": 25.0, "all methods but RPBE": {"on_each_member's_sign": {"agree": 13, "disagree": 0, "too_close_to_tell": 2}, "on_each_pair's_order": {"agree": 26, "disagree": 0, "too_close_to_tell": 79}}, "all methods": {"on_each_member's_sign": {"agree": 5, "disagree": 0, "too_close_to_tell": 10}, "on_each_pair's_order": {"agree": 5, "disagree": 8, "too_close_to_tell": 92}}, "r²SCAN+rVV10 against rev-vdW-DF2": {"on_each_member's_sign": {"agree": 13, "disagree": 0, "too_close_to_tell": 2}, "on_each_pair's_order": {"agree": 26, "disagree": 0, "too_close_to_tell": 79}, "mean_difference": -26.7, "mean_absolute_difference_as_percent_of_the_mean_size": 32.0, "mean_absolute_difference_in_changes_between_members_as_percent_of_their_mean_size": 50.8}, "optB88-vdW against rev-vdW-DF2": {"on_each_member's_sign": {"agree": 13, "disagree": 0, "too_close_to_tell": 2}, "on_each_pair's_order": {"agree": 26, "disagree": 0, "too_close_to_tell": 79}, "mean_difference": -3.33, "mean_absolute_difference_as_percent_of_the_mean_size": 8.0, "mean_absolute_difference_in_changes_between_members_as_percent_of_their_mean_size": 41.0}, "RPBE against rev-vdW-DF2": {"on_each_member's_sign": {"agree": 5, "disagree": 0, "too_close_to_tell": 10}, "on_each_pair's_order": {"agree": 5, "disagree": 8, "too_close_to_tell": 92}, "mean_difference": -45.0, "mean_absolute_difference_as_percent_of_the_mean_size": 74.0, "mean_absolute_difference_in_changes_between_members_as_percent_of_their_mean_size": 232.8}}}]}